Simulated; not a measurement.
{"series": "added HX (5.1 per nm², or 9 for each (1×1) cell of the unreconstructed face), on bare bixbyite In₂O₃(111)", "what_changes": "the halogen X", "about": "These values are gathered from the members' own records, and the series may have further members that aren't given here. A pair of members is compared in the methods that have both. The methods disagree on it if two put it in opposite orders, each by more than any stated margin, and it's otherwise too close to tell if one is within that margin. Signs are counted likewise. A percentage is null where the mean size is within the margin. Agreement between methods doesn't show that they're right.", "quantities": [{"quantity": "the mean energy of HX(g) → HX(surface, split or whole), in eV", "methods_and_checks": ["r²SCAN+rVV10, on the lowest structures that a search on learned potentials and DFT's relaxations found. A mean or a change counts from the starting surface. RPBE, rev-vdW-DF2 and HSE06 are single points on the r²SCAN+rVV10 structures and lattice, and of those only rev-vdW-DF2 has dispersion. The cell keeps the untreated lattice, so a modified layer can be strained. Energies have no zero-point, thermal or spin–orbit terms, and none is a barrier. These values haven't been checked against measurements."], "members": [{"member": "F", "note": "Back bonds broken in the cell: 6. Added atoms that lie beneath a neighbour, other than H on N, O or a halogen: 1. Still whole: 0 of the 9 HF. New bonds among the surface's own atoms: 2 In–O.", "r²SCAN+rVV10": -1.61, "RPBE": -0.88, "rev-vdW-DF2": -1.29, "HSE06": -1.3}, {"member": "Cl", "note": "Back bonds broken in the cell: 5. Added atoms that lie beneath a neighbour, other than H on N, O or a halogen: 0. Still whole: 0 of the 9 HCl. New bonds among the surface's own atoms: 3 In–O.", "r²SCAN+rVV10": -1.85, "RPBE": -0.96, "rev-vdW-DF2": -1.55, "HSE06": -1.5}, {"member": "Br", "note": "Back bonds broken in the cell: 10. Added atoms that lie beneath a neighbour, other than H on N, O or a halogen: 0. Atoms other than H, N, O, S and halogens that lie over 1.2 Å from the starting places that they best match: 2 In (up to 6.2 Å; 2 lifted by over 1.5 Å, and at most 3.0). Still whole: 0 of the 9 HBr. New bonds among the surface's own atoms: 5 In–O.", "r²SCAN+rVV10": -2.01, "RPBE": -1.29, "rev-vdW-DF2": -1.76, "HSE06": -1.75}], "agreement": {"margin": 0.03, "all methods": {"on_each_member's_sign": {"agree": 3, "disagree": 0}, "on_each_pair's_order": {"agree": 3, "disagree": 0}}, "RPBE against r²SCAN+rVV10": {"on_each_member's_sign": {"agree": 3, "disagree": 0}, "on_each_pair's_order": {"agree": 3, "disagree": 0}, "mean_difference": 0.78, "mean_absolute_difference_as_percent_of_the_mean_size": 42.8, "mean_absolute_difference_in_changes_between_members_as_percent_of_their_mean_size": 42.5}, "rev-vdW-DF2 against r²SCAN+rVV10": {"on_each_member's_sign": {"agree": 3, "disagree": 0}, "on_each_pair's_order": {"agree": 3, "disagree": 0}, "mean_difference": 0.29, "mean_absolute_difference_as_percent_of_the_mean_size": 15.9, "mean_absolute_difference_in_changes_between_members_as_percent_of_their_mean_size": 17.5}, "HSE06 against r²SCAN+rVV10": {"on_each_member's_sign": {"agree": 3, "disagree": 0}, "on_each_pair's_order": {"agree": 3, "disagree": 0}, "mean_difference": 0.307, "mean_absolute_difference_as_percent_of_the_mean_size": 16.8, "mean_absolute_difference_in_changes_between_members_as_percent_of_their_mean_size": 22.5}}}, {"quantity": "the rise of the vacuum level over the slab's inside, in eV", "methods_and_checks": ["r²SCAN+rVV10, on the lowest structures that a search on learned potentials and DFT's relaxations found. A mean or a change counts from the starting surface. RPBE, rev-vdW-DF2 and HSE06 are single points on the r²SCAN+rVV10 structures and lattice, and of those only rev-vdW-DF2 has dispersion. The cell keeps the untreated lattice, so a modified layer can be strained. Energies have no zero-point, thermal or spin–orbit terms, and none is a barrier. These values haven't been checked against measurements. A rebuilt layer's shift of levels depends on the structure that its search ended in, which all the methods share. In 76 such layers a second search moved it by a mean 22% (0.24 eV) in r²SCAN+rVV10, and by up to 2 eV, with a change of sign. It moved 78 plain overlayers' shifts by a mean 4%, and seven of those by 0.05 to 0.5 eV."], "members": [{"member": "F", "r²SCAN+rVV10": 0.09, "RPBE": 0.14, "rev-vdW-DF2": 0.07, "HSE06": 0.16}, {"member": "Cl", "r²SCAN+rVV10": 0.55, "RPBE": 0.61, "rev-vdW-DF2": 0.47, "HSE06": 0.63}, {"member": "Br", "r²SCAN+rVV10": 0.86, "RPBE": 0.88, "rev-vdW-DF2": 0.72, "HSE06": 0.95}], "agreement": {"margin": 0.03, "all methods": {"on_each_member's_sign": {"agree": 3, "disagree": 0}, "on_each_pair's_order": {"agree": 3, "disagree": 0}}, "RPBE against r²SCAN+rVV10": {"on_each_member's_sign": {"agree": 3, "disagree": 0}, "on_each_pair's_order": {"agree": 3, "disagree": 0}, "mean_difference": 0.0433, "mean_absolute_difference_as_percent_of_the_mean_size": 8.7, "mean_absolute_difference_in_changes_between_members_as_percent_of_their_mean_size": 5.2}, "rev-vdW-DF2 against r²SCAN+rVV10": {"on_each_member's_sign": {"agree": 3, "disagree": 0}, "on_each_pair's_order": {"agree": 3, "disagree": 0}, "mean_difference": -0.08, "mean_absolute_difference_as_percent_of_the_mean_size": 16.0, "mean_absolute_difference_in_changes_between_members_as_percent_of_their_mean_size": 15.6}, "HSE06 against r²SCAN+rVV10": {"on_each_member's_sign": {"agree": 3, "disagree": 0}, "on_each_pair's_order": {"agree": 3, "disagree": 0}, "mean_difference": 0.08, "mean_absolute_difference_as_percent_of_the_mean_size": 16.0, "mean_absolute_difference_in_changes_between_members_as_percent_of_their_mean_size": 2.6}}}, {"quantity": "the energy to take off InX₃(g), in eV", "methods_and_checks": ["r²SCAN+rVV10. Each value is one local removal from the lowest structure that a search found, with ligands from within 5 Å. What stays behind was only relaxed, so a value is an upper bound, and can jump by several eV between members with the atom that was within reach and how well its hole heals. All the methods share those structures, so their agreement doesn't make such a jump a trend in etching. None has been checked against a measurement. RPBE, rev-vdW-DF2 and HSE06 are single points on the r²SCAN+rVV10 structures and lattice, and of those only rev-vdW-DF2 has dispersion. The cell keeps the untreated lattice, so a modified layer can be strained. Energies have no zero-point, thermal or spin–orbit terms, and none is a barrier."], "members": [{"member": "F", "note": "Bonds cut: 4 In–O and 4 In–F. It had 3 of its 3 ligands already.", "r²SCAN+rVV10": 5.26, "RPBE": 2.03, "rev-vdW-DF2": 4.09, "HSE06": 3.72}, {"member": "Cl", "note": "Bonds cut: 5 In–O and 2 In–Cl. It had 1 of its 3 ligands, and took 2 from other atoms.", "r²SCAN+rVV10": 4.5, "RPBE": 1.33, "rev-vdW-DF2": 3.64, "HSE06": 2.9}, {"member": "Br", "note": "Bonds cut: 1 In–O and 1 In–Br. It had 3 of its 3 ligands already.", "r²SCAN+rVV10": 2.45, "RPBE": 0.77, "rev-vdW-DF2": 2.08, "HSE06": 1.47}], "agreement": {"margin": 0.03, "all methods": {"on_each_member's_sign": {"agree": 3, "disagree": 0}, "on_each_pair's_order": {"agree": 3, "disagree": 0}}, "RPBE against r²SCAN+rVV10": {"on_each_member's_sign": {"agree": 3, "disagree": 0}, "on_each_pair's_order": {"agree": 3, "disagree": 0}, "mean_difference": -2.69, "mean_absolute_difference_as_percent_of_the_mean_size": 66.2, "mean_absolute_difference_in_changes_between_members_as_percent_of_their_mean_size": 55.2}, "rev-vdW-DF2 against r²SCAN+rVV10": {"on_each_member's_sign": {"agree": 3, "disagree": 0}, "on_each_pair's_order": {"agree": 3, "disagree": 0}, "mean_difference": -0.8, "mean_absolute_difference_as_percent_of_the_mean_size": 19.7, "mean_absolute_difference_in_changes_between_members_as_percent_of_their_mean_size": 28.5}, "HSE06 against r²SCAN+rVV10": {"on_each_member's_sign": {"agree": 3, "disagree": 0}, "on_each_pair's_order": {"agree": 3, "disagree": 0}, "mean_difference": -1.37, "mean_absolute_difference_as_percent_of_the_mean_size": 33.7, "mean_absolute_difference_in_changes_between_members_as_percent_of_their_mean_size": 22.1}}}, {"quantity": "the energy to take off H₂O(g), in eV", "methods_and_checks": ["r²SCAN+rVV10. Each value is one local removal from the lowest structure that a search found, with ligands from within 5 Å. What stays behind was only relaxed, so a value is an upper bound, and can jump by several eV between members with the atom that was within reach and how well its hole heals. All the methods share those structures, so their agreement doesn't make such a jump a trend in etching. None has been checked against a measurement. RPBE, rev-vdW-DF2 and HSE06 are single points on the r²SCAN+rVV10 structures and lattice, and of those only rev-vdW-DF2 has dispersion. The cell keeps the untreated lattice, so a modified layer can be strained. Energies have no zero-point, thermal or spin–orbit terms, and none is a barrier."], "members": [{"member": "F", "note": "Bonds cut: 2 In–O and 1 O–H. It had 1 of its 2 ligands, and took 1 from other atoms.", "r²SCAN+rVV10": 1.19, "RPBE": 0.38, "rev-vdW-DF2": 0.94, "HSE06": 0.89}, {"member": "Cl", "note": "Bonds cut: 3 In–O and 1 O–H. It had 1 of its 2 ligands, and took 1 from other atoms.", "r²SCAN+rVV10": 0.97, "RPBE": 0.47, "rev-vdW-DF2": 0.85, "HSE06": 0.72}, {"member": "Br", "note": "Bonds cut: 2 In–O and 1 O–H. It had 1 of its 2 ligands, and took 1 from other atoms. With the rest in its lowest known form it would be 1.03 eV in r²SCAN+rVV10.", "r²SCAN+rVV10": 1.47, "RPBE": 0.55, "rev-vdW-DF2": 1.17, "HSE06": 1.04}], "agreement": {"margin": 0.03, "all methods": {"on_each_member's_sign": {"agree": 3, "disagree": 0}, "on_each_pair's_order": {"agree": 2, "disagree": 1}}, "RPBE against r²SCAN+rVV10": {"on_each_member's_sign": {"agree": 3, "disagree": 0}, "on_each_pair's_order": {"agree": 2, "disagree": 1}, "mean_difference": -0.743, "mean_absolute_difference_as_percent_of_the_mean_size": 61.4, "mean_absolute_difference_in_changes_between_members_as_percent_of_their_mean_size": 84.0}, "rev-vdW-DF2 against r²SCAN+rVV10": {"on_each_member's_sign": {"agree": 3, "disagree": 0}, "on_each_pair's_order": {"agree": 3, "disagree": 0}, "mean_difference": -0.223, "mean_absolute_difference_as_percent_of_the_mean_size": 18.5, "mean_absolute_difference_in_changes_between_members_as_percent_of_their_mean_size": 36.0}, "HSE06 against r²SCAN+rVV10": {"on_each_member's_sign": {"agree": 3, "disagree": 0}, "on_each_pair's_order": {"agree": 3, "disagree": 0}, "mean_difference": -0.327, "mean_absolute_difference_as_percent_of_the_mean_size": 27.0, "mean_absolute_difference_in_changes_between_members_as_percent_of_their_mean_size": 36.0}}}]}